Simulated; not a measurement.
{"property": "segregation of a dopant, solute or vacancy to a planar fault", "host": "NiAl", "host_structure": "B2", "fault": "antiphase boundary on (1 1 2), with a shift of 1/2[1 1 -1]", "guest": "V on a site of Al", "series": ["Guests on sites of Al at the antiphase boundary on (1 1 2), with a shift of 1/2[1 1 -1] in B2 NiAl"], "definition": "A segregation energy is that of the cell with the guest at a site, less that with it at the reference, 12.3 Å from the fault's middle. A negative one means that the fault binds the guest.", "method": "r²SCAN, with plane waves and PAW, in a fixed periodic cell of 168 sites, in which the faults lie 25 Å apart and the guest 8.1 Å from its images. The learned potential PET-MAD, which knows no charge, relaxed 15 starts, with the guest or its neighbours pushed off each site. r²SCAN relaxed every atom, from each ideal site, keeping each start's symmetry. The plane waves faded out smoothly about a cutoff of 480 eV, with Gaussian smearing of 0.2 eV, and energies are taken to zero width. It was relaxed on 3×3×1 k-points, and its energy is on 9×7×2. The DFT code's search for lower electronic states ran on each final structure, on the coarser mesh, and included magnetic ones. PBEsol and RPBE repeated the main sites as single points on r²SCAN's structures, at 360 and 360 eV. The structures were scaled by 0.999 for PBEsol and 1.018 for RPBE, which brings the pure host to that functional's own volume. There is no spin–orbit coupling, and no vibration or temperature. Neighbours are listed out to 3.03 Å, or to 1.22 times the nearest one's distance if that is more.", "known_errors": "These segregation energies haven't been checked against measurements. Wider or longer cells, or denser k-meshes, moved the energies of ten substitutional solutes in nonmagnetic elemental metals by 0.005 eV (5%) on average, and at most by 0.02. Larger cells weren't tried in compounds. A search with three times the starts and no symmetry changed one of 13 cases drawn at random, none of them an interstitial, by over 0.01 eV. That was Ni in TiN, by 0.06, which can leave its site in several directions. A metal's expansion is an estimate, corrected by the finer mesh's stress and a guessed stiffness, and can differ by 0.05 Å from its relaxed structure's.", "doubts": ["Some of these results are doubtful; see the notes after them."], "segregation_energy_on_the_site_nearest_the_fault's_middle_eV": {"r2SCAN": -0.361, "PBEsol": -0.288, "RPBE": -0.276}, "agreement": "The methods agree on the sign. They span 0.085, or 28% of their mean size.", "sites": [{"height_ang": -0.64, "segregation_energy_eV": {"r2SCAN": -0.361, "PBEsol": -0.288, "RPBE": -0.276}, "r2SCAN": {"without_the_guest": {"neighbours_ang": "2 Ni at 2.422, 1 Ni at 2.462, 1 Ni at 2.471, 1 Ni at 2.496, 1 Al at 2.655, 2 Al at 2.712, 2 Ni at 2.738, 1 Al at 2.740, 2 Al at 3.000", "bader_charge_e": 1.58}, "neighbours_ang": "1 Ni at 2.429, 2 Ni at 2.442, 1 Ni at 2.492, 1 Ni at 2.526, 1 Al at 2.583, 2 Al at 2.639, 2 Ni at 2.785, 1 Al at 2.838, 2 Al at 2.969, 1 Ni at 2.994", "move_off_the_site_ang": 0.11, "bader_charge_e": 0.79, "moment_muB": 1.3, "segregation_on_the_coarser_mesh_eV": -0.376}}, {"height_ang": -1.78, "segregation_energy_eV": {"r2SCAN": -0.221, "PBEsol": -0.21, "RPBE": -0.194}, "r2SCAN": {"without_the_guest": {"neighbours_ang": "1 Ni at 2.448, 3 Ni at 2.457, 2 Ni at 2.483, 1 Ni at 2.513, 1 Al at 2.655, 2 Al at 2.797, 1 Al at 2.883, 1 Ni at 2.982, 2 Al at 3.000", "bader_charge_e": 1.8}, "neighbours_ang": "2 Ni at 2.412, 2 Ni at 2.458, 1 Ni at 2.468, 2 Ni at 2.496, 1 Al at 2.577, 2 Al at 2.858, 1 Ni at 2.916, 3 Al at 2.944", "move_off_the_site_ang": 0.1, "bader_charge_e": 0.95, "moment_muB": 0.6, "segregation_on_the_coarser_mesh_eV": -0.236}}, {"height_ang": -2.92, "segregation_energy_eV": {"r2SCAN": -0.06}, "r2SCAN": {"without_the_guest": {"neighbours_ang": "1 Ni at 2.468, 4 Ni at 2.478, 2 Ni at 2.495, 1 Ni at 2.602, 1 Al at 2.740, 2 Al at 2.797, 1 Al at 2.849, 2 Al at 2.888", "bader_charge_e": 1.93}, "neighbours_ang": "2 Ni at 2.426, 2 Ni at 2.451, 2 Ni at 2.457, 1 Ni at 2.460, 1 Ni at 2.520, 1 Al at 2.760, 2 Al at 2.814, 1 Al at 2.873, 2 Al at 2.904", "move_off_the_site_ang": 0.02, "bader_charge_e": 1.07, "segregation_on_the_coarser_mesh_eV": -0.052}}, {"height_ang": -11.12, "segregation_energy_eV": {"r2SCAN": 0.002}, "r2SCAN": {"without_the_guest": {"neighbours_ang": "8 Ni at 2.481, 6 Al at 2.863", "bader_charge_e": 1.94}, "neighbours_ang": "6 Ni at 2.447, 2 Ni at 2.450, 3 Al at 2.874, 3 Al at 2.877", "move_off_the_site_ang": 0.0, "bader_charge_e": 1.08, "moment_muB": 0.23, "segregation_on_the_coarser_mesh_eV": 0.002}}, {"height_ang": -12.29, "role": "the reference", "stands_at_eV": 0.0, "r2SCAN": {"without_the_guest": {"neighbours_ang": "8 Ni at 2.481, 6 Al at 2.863", "bader_charge_e": 1.94}, "neighbours_ang": "8 Ni at 2.448, 6 Al at 2.875", "move_off_the_site_ang": 0.0, "bader_charge_e": 1.08, "moment_muB": 0.22}}], "relaxation_volume_at_the_reference_from_the_cell's_pressure_r2SCAN_ang3": 1.0, "clean_fault_r2SCAN": {"energy_mJ_per_m2": 826, "expansion_along_the_normal_ang": 0.14, "volume_for_each_site_ang3": 11.81}, "perfect_crystal_r2SCAN": {"space_group": "Pm-3m (221)", "unstrained_cell_to_which_the_indices_refer": {"a_ang": 2.864, "b_ang": 2.864, "c_ang": 2.864, "alpha": 90.0, "beta": 90.0, "gamma": 90.0}, "bulk_modulus_at_fixed_shape_and_sites_GPa": 176}, "structures_r2SCAN": {"about": "The atoms are those nearest the guest, in Å from it, with z along the fault's normal.", "cell_ang": [[8.1, 0.0, 0.0], [0.0, 9.921, 0.0], [-2.025, -2.5, 24.695]], "at_a_height_of_-0.64_ang": ["V 0.000 0.000 0.000", "Ni 0.001 2.429 0.039", "Ni 1.991 -0.693 -1.229", "Ni -1.994 -0.694 -1.228", "Ni 0.000 0.894 -2.326", "Ni 0.000 -2.526 0.045", "Al -0.002 -0.833 2.445", "Al 2.033 1.043 1.321", "Al -2.034 1.040 1.322", "Ni 2.055 -1.440 1.206", "Ni -2.057 -1.443 1.206", "Al -0.001 -1.584 -2.355", "Al 2.022 1.805 -1.211", "Al -2.022 1.805 -1.210", "Ni -0.001 1.674 2.482", "Al 2.019 -3.145 -1.230", "Al -2.021 -3.145 -1.229", "Al 4.049 -0.091 -0.088", "Al 2.024 0.096 -3.537", "Al -2.025 0.096 -3.537", "Ni -0.001 -3.287 2.476", "Al -0.001 3.368 -2.367", "Ni 2.025 0.081 3.594", "Ni -2.028 0.081 3.595", "Ni -2.027 3.543 1.197", "Ni 2.027 3.545 1.198"], "at_the_reference": ["V 0.000 0.000 0.000", "Ni -0.001 0.818 -2.306", "Ni 0.001 -0.818 2.306", "Ni -1.997 0.814 1.159", "Ni 0.000 2.448 -0.001", "Ni 0.000 -2.448 0.001", "Ni 1.997 -0.814 -1.159", "Ni -1.998 -0.816 -1.158", "Ni 1.998 0.816 1.158", "Al -2.033 -1.661 1.174", "Al -2.034 1.660 -1.173", "Al 2.034 -1.660 1.173", "Al 2.033 1.661 -1.174", "Al 0.000 -1.660 -2.348", "Al 0.000 1.660 2.348", "Al -2.022 3.301 1.168", "Al 2.022 -3.301 -1.168", "Al -2.023 -3.302 -1.168", "Al 2.023 3.302 1.168", "Al 0.000 3.302 -2.338", "Al 0.000 -3.302 2.338", "Al -2.022 -0.001 3.507", "Al -2.023 0.001 -3.507", "Al 2.023 -0.001 3.507", "Al 2.022 0.001 -3.507", "Al 4.050 0.000 0.000"]}, "notes_on_the_results": {"doubts": ["The guest's moment differs by over 1 μB between sites, so their energies are of unlike magnetic states.", "In PBEsol the largest moments at the main sites are 0, 0 and 0 μB, unlike r²SCAN's, so its energies are of another magnetic state."]}, "run_times": ["r²SCAN relaxation of the perfect crystal, in the DFT code (2 atoms): 16 s on 8 vCPUs (AMD EPYC).", "a search of a boundary's structures on the learned potential PET-MAD (42 atoms): 54 s on 16 vCPUs (AMD EPYC).", "r²SCAN relaxation of a fault, with single points of it and of the perfect crystal, in the DFT code (42 atoms): 952 s on 16 vCPUs (AMD EPYC).", "a search of a guest's sites and forms on the learned potential PET-MAD (168 atoms): 47 s on 16 vCPUs (AMD EPYC).", "r²SCAN runs of the wide cell without a guest, in the DFT code, 2 runs (168 atoms): 601 to 805 s each on 16 vCPUs (AMD EPYC 9755, Intel Xeon 6975P-C).", "r²SCAN relaxation and single point of a guest at one site, in the DFT code (168 atoms): 2,767 s on 32 vCPUs (AMD EPYC).", "r²SCAN relaxation and single point of a guest at one site, in the DFT code, 4 runs (168 atoms): 89 to 158 s each on one H100.", "PBEsol search for the perfect crystal's volume, in the DFT code (2 atoms): 5 s on 8 vCPUs (AMD EPYC).", "PBEsol single points on r²SCAN's structures, in the DFT code, 3 runs (168 atoms): 30 to 50 s each on one H100.", "RPBE search for the perfect crystal's volume, in the DFT code (2 atoms): 7 s on 8 vCPUs (AMD EPYC).", "RPBE single points on r²SCAN's structures, in the DFT code, 3 runs (168 atoms): 36 to 53 s each on one H100."]}